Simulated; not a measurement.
{"formula": "Zr2SiP3", "space_group": "P-4m2", "property": "Bader charges", "method": {"name": "r²SCAN, with Bader's analysis of the density", "program": "our DFT code", "known_error": "In our tests on over 100 crystals, our DFT code's and VASP's mean charges of an element differed by 0.01 e in the median, and by about 0.3 e at most, in perchlorates, where our DFT code's match a calculation with all the electrons."}, "notes": ["A Bader charge is not an oxidation state: in a salt it's usually smaller, and in an alloy it also counts how the atoms share the space.", "Our own script averages the atoms' charges, and gives any maximum of the density on a bond between two like atoms of a non-metal or metalloid to those atoms.", "Electrons between the atoms, as in an electride, count as an atom's unless the density has a maximum there."], "structure": {"cell": {"a": 3.536, "c": 8.102}, "sites": [["Zr", "2g", 0, 0.5, 0.2694], ["Si", "1a", 0, 0, 0], ["P", "1b", 0.5, 0.5, 0], ["P", "2g", 0, 0.5, 0.6129]], "relaxed_in": "r²SCAN", "starting_structure": "a guess, made by putting other elements into a structure that a learned potential had relaxed, and scaling its cell"}, "values": {"mean_charges_e": {"Zr": 1.72, "Si": 0.01, "P": -1.15}, "mean_basin_volumes_Å3": {"Zr": 12.8, "Si": 15.4, "P": 20.2}}, "ground_state": {"method": "r²SCAN", "program": "our DFT code", "energy_above_hull_meV_per_atom": 105, "magnetic_order": "none"}, "run_times": {"this_property": ["Our DFT code, r²SCAN single point with Bader charges (6 atoms, 864 k-points): 12 s on 4 vCPUs (AMD EPYC)."]}}